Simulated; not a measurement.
{"formula": "AlTiNbO6", "space_group": "P4_2nm", "property": "Raman spectrum", "method": {"name": "harmonic modes at Γ, from force constants, Born charges and Raman tensors by perturbation theory in r²SCAN, with Placzek's formula for a powder's areas at 532 nm and 300 K, off resonance", "program": "The DFT code, with our own scripts for the modes, their symmetries and their areas", "known_error": "In our tests on 40 insulators, half of 110 measured Raman lines were met within 1.4%, and nine in ten within 7%; none of those crystals had an imaginary mode at Γ."}, "notes": ["Strongest means of largest area. Widths aren't calculated, and a narrow line may stand taller.", "A mode whose frequency is imaginary or zero has no Raman strength.", "Only a few kinds of bond are examined in naming a mode's motion, so it may also stretch others.", "Polar modes are given at their transverse frequencies, with only the Raman area that is scattered within about 15 cm⁻¹ of those. Their longitudinal and oblique waves scatter at other frequencies, and are left out of the lines, the total and the shares.", "A negative frequency is an imaginary one.", "Stability away from Γ wasn't calculated.", "The remaining notes are on the crystal's structure and ground state.", "The gap in r²SCAN is typically 20 to 30% too narrow, by our tests."], "caution": "Some of these results are doubtful; see the notes after them.", "values": {"lines_allowed_by_symmetry": 34, "strongest_line_cm-1": null, "strongest_line_percent_of_area": null, "strongest_line_efficiency_1e-9_per_cm_per_sr": null, "total_efficiency_1e-9_per_cm_per_sr": null, "lines": [{"frequency_cm-1": -92, "symmetry": "E", "area_percent_of_strongest": null, "kinetic_energy_and_motion": "Nb 60%, Ti 39%"}, {"frequency_cm-1": 155, "symmetry": "B1", "area_percent_of_strongest": null, "kinetic_energy_and_motion": "O 100%"}, {"frequency_cm-1": 170, "symmetry": "E", "area_percent_of_strongest": null, "kinetic_energy_and_motion": "O 44%, Ti 21%, Al 19%"}, {"frequency_cm-1": 183, "symmetry": "B2", "area_percent_of_strongest": null, "kinetic_energy_and_motion": "Nb 56%, Ti 25%"}, {"frequency_cm-1": 203, "symmetry": "E", "area_percent_of_strongest": null, "kinetic_energy_and_motion": "O 29%, Ti 26%, Nb 26%"}, {"frequency_cm-1": 229, "symmetry": "A1", "area_percent_of_strongest": null, "kinetic_energy_and_motion": "O 62%, Nb 20%, Ti 18%; stretches Ti–O"}, {"frequency_cm-1": 270, "symmetry": "E", "area_percent_of_strongest": null, "kinetic_energy_and_motion": "O 41%, Ti 40%, Nb 18%"}, {"frequency_cm-1": 299, "symmetry": "E", "area_percent_of_strongest": null, "kinetic_energy_and_motion": "O 73%"}, {"frequency_cm-1": 330, "symmetry": "B2", "area_percent_of_strongest": null, "kinetic_energy_and_motion": "Ti 35%, O 32%, Nb 26%"}, {"frequency_cm-1": 331, "symmetry": "E", "area_percent_of_strongest": null, "kinetic_energy_and_motion": "O 72%"}, {"frequency_cm-1": 352, "symmetry": "E", "area_percent_of_strongest": null, "kinetic_energy_and_motion": "Al 73%, O 24%; stretches Al–O"}, {"frequency_cm-1": 378, "symmetry": "E", "area_percent_of_strongest": null, "kinetic_energy_and_motion": "O 68%, Al 20%"}, {"frequency_cm-1": 385, "symmetry": "A1", "area_percent_of_strongest": null, "kinetic_energy_and_motion": "Ti 52%, Nb 42%"}, {"frequency_cm-1": 385, "symmetry": "B1", "area_percent_of_strongest": null, "kinetic_energy_and_motion": "O 100%"}, {"frequency_cm-1": 397, "symmetry": "E", "area_percent_of_strongest": null, "kinetic_energy_and_motion": "O 67%, Al 22%"}, {"frequency_cm-1": 406, "symmetry": "B1", "area_percent_of_strongest": null, "kinetic_energy_and_motion": "O 100%"}, {"frequency_cm-1": 411, "symmetry": "B2", "area_percent_of_strongest": null, "kinetic_energy_and_motion": "Al 46%, O 38%, Ti 15%"}, {"frequency_cm-1": 436, "symmetry": "E", "area_percent_of_strongest": null, "kinetic_energy_and_motion": "O 92%; stretches Al–O"}, {"frequency_cm-1": 467, "symmetry": "B2", "area_percent_of_strongest": null, "kinetic_energy_and_motion": "O 92%; stretches Al–O and Ti–O"}, {"frequency_cm-1": 469, "symmetry": "E", "area_percent_of_strongest": null, "kinetic_energy_and_motion": "O 99%; stretches Ti–O"}, {"frequency_cm-1": 476, "symmetry": "A1", "area_percent_of_strongest": null, "kinetic_energy_and_motion": "Al 85%; stretches Al–O"}, {"frequency_cm-1": 503, "symmetry": "E", "area_percent_of_strongest": null, "kinetic_energy_and_motion": "O 87%; stretches Al–O"}, {"frequency_cm-1": 510, "symmetry": "A1", "area_percent_of_strongest": null, "kinetic_energy_and_motion": "O 97%"}, {"frequency_cm-1": 540, "symmetry": "E", "area_percent_of_strongest": null, "kinetic_energy_and_motion": "O 75%"}, {"frequency_cm-1": 547, "symmetry": "B2", "area_percent_of_strongest": null, "kinetic_energy_and_motion": "O 92%"}, {"frequency_cm-1": 562, "symmetry": "A1", "area_percent_of_strongest": null, "kinetic_energy_and_motion": "O 97%; stretches Ti–O and Al–O"}, {"frequency_cm-1": 594, "symmetry": "E", "area_percent_of_strongest": null, "kinetic_energy_and_motion": "O 93%"}, {"frequency_cm-1": 633, "symmetry": "B2", "area_percent_of_strongest": null, "kinetic_energy_and_motion": "O 99%"}, {"frequency_cm-1": 637, "symmetry": "A1", "area_percent_of_strongest": null, "kinetic_energy_and_motion": "O 99%"}, {"frequency_cm-1": 698, "symmetry": "A1", "area_percent_of_strongest": null, "kinetic_energy_and_motion": "O 100%; stretches Al–O and Ti–O"}, {"frequency_cm-1": 725, "symmetry": "B2", "area_percent_of_strongest": null, "kinetic_energy_and_motion": "O 68%, Ti 18%; stretches Ti–O and Al–O"}, {"frequency_cm-1": 755, "symmetry": "B2", "area_percent_of_strongest": null, "kinetic_energy_and_motion": "O 75%"}, {"frequency_cm-1": 804, "symmetry": "A1", "area_percent_of_strongest": null, "kinetic_energy_and_motion": "O 100%"}, {"frequency_cm-1": 844, "symmetry": "B2", "area_percent_of_strongest": null, "kinetic_energy_and_motion": "O 97%"}], "optical_modes_by_where_symmetry_allows_them": {"Raman": "3B1 + 9B2", "Raman and infrared": "8A1 + 14E", "neither Raman nor infrared": "3A2"}, "mean_electronic_permittivity": 5.57}, "structure": {"cell": {"a": 4.578, "c": 8.86}, "sites": [["Al", "2a", 0, 0, 0], ["Ti", "2a", 0, 0, 0.3308], ["Nb", "2a", 0, 0, 0.666], ["O", "4c", 0.1913, 0.1913, 0.1625], ["O", "4c", 0.1953, 0.1953, 0.8384], ["O", "4c", 0.2006, 0.2006, 0.4989]], "relaxed_in": "r²SCAN", "starting_structure": "a guess, made by putting other elements into a known structure and scaling its cell"}, "ground_state": {"method": "r²SCAN", "program": "dft", "energy_above_hull_meV_per_atom": 36, "magnetic_order": "none"}, "notes_on_the_results": {"notes": ["By the unsettled areas, the line of largest area above 50 cm⁻¹, at 698 cm⁻¹ and of symmetry A1, has an efficiency of 290 × 10⁻⁹ per cm and steradian, and 21% of the area of all the transverse lines above 50 cm⁻¹. Together, they have 1404 × 10⁻⁹ per cm and steradian.", "The line at 637 cm⁻¹ is 77% as strong as the strongest, so the calculation's error could make them change places.", "No strongest line or area counts as a value, since the structure is unstable as calculated.", "In the vibration at 698 cm⁻¹, with the largest move of an atom taken as 0.1 Å, the first-order changes of length include +0.03 to +0.10 Å for Al–O (1.90 to 1.94 Å long, and changing most at 1.94), −0.06 to −0.03 Å for Ti–O (1.94 to 1.98 Å long, and changing most at 1.97) and −0.07 to +0.02 Å for Nb–O (1.97 to 2.00 Å long, and changing most at 1.97).", "For the three strongest lines by the unsettled areas, the sites with at least 15% of the kinetic energy are: O3 (62%) and O2 (31%) in the A1 line at 698 cm⁻¹; O1 (48%), O2 (36%) and O3 (16%) in the A1 line at 637 cm⁻¹; O3 (34%), O1 (33%) and O2 (29%) in the A1 line at 562 cm⁻¹. An element's sites are numbered in the structure's order.", "With a least direct gap of only 2.36 eV in r²SCAN, the Raman strengths are rough, and in our test a gap of 1.2 eV gave ZnO the wrong strongest line. They grow fast as a gap narrows, so any error in the gap shows in them, and a laser of 2.33 eV that is near the real gap, or above it, gives other strengths, by resonance.", "An imaginary frequency means that in r²SCAN the crystal would distort along that vibration. Moving the atoms along the vibration at 92i cm⁻¹ would lower the space group to Cm or Pc, or further, depending on how its components are combined."]}, "run_times": {"this_property": ["r²SCAN DFPT Γ-point phonons, permittivity and Born charges with their ground state (18 atoms, 72 k-points, further k-points of its own for the field's response): 56 s on 16 vCPUs (Intel Xeon).", "r²SCAN DFPT Raman tensors and χ⁽²⁾ with their ground state (18 atoms, 75 k-points, further k-points of its own for the field's response): 66 s on 16 vCPUs (Intel Xeon).", "Together these used 33 vCPU-minutes."]}}